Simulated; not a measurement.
{"formula": "SrPt6B2", "space_group": "P6/mmm", "property": "plasma frequency and Fermi velocity", "method": {"name": "r²SCAN", "program": "The DFT code and BoltzTraP2 26.3.1", "known_error": "In our tests on 28 metals, its plasma frequencies missed the measured ones by 13% in the median and were mostly too high, most of all in the magnets Fe and FeSn, at 1.7 and 2.6 times the measured."}, "notes": ["BoltzTraP2 interpolated the bands from 133 irreducible k-points. The sums over the Fermi surface are at 300 K, without spin–orbit coupling. The plasma frequency is Drude's, unscreened. All electrons are taken to have one mean free path λ, which isn't calculated. Correlations that make electrons heavier are left out."], "structure": {"cell": {"a": 5.64, "c": 5.482}, "sites": [["Sr", "1a", 0, 0, 0], ["Pt", "6i", 0.5, 0, 0.2465], ["B", "2d", "1/3", "2/3", 0.5]], "relaxed_in": "r²SCAN", "starting_structure": "a guess, made by putting other elements into another crystal's structure, and relaxing or resizing it with learned potentials"}, "values": {"plasma_frequency_eV": 5.0, "rms_fermi_velocity_1e5_m_per_s": 7.44, "resistivity_times_mean_free_path_1e-16_ohm_m2": 15.5, "lowest_plasma_frequency_eV": 4.87, "highest_plasma_frequency_eV": 5.25, "resistivity_times_mean_free_path_along_best_axis_1e-16_ohm_m2": 15.0, "resistivity_times_mean_free_path_along_worst_axis_1e-16_ohm_m2": 15.7}, "ground_state": {"method": "r²SCAN", "program": "dft", "energy_above_hull_meV_per_atom": 0, "magnetic_order": "none"}, "notes_on_the_results": {"notes": ["The plasma frequency is 4.87 eV in the ab plane and 5.25 along c, with a root mean square of 5.00. On their own k-mesh, these sums have 0.29 states per eV and atom at the Fermi level.", "The resistivity times λ is 15.7 × 10⁻¹⁶ Ω m² in the ab plane and 15.0 along c, with a harmonic mean of 15.5."]}, "run_times": {"this_property": ["r²SCAN single point with band energies, 2 runs (9 atoms, 7×7×7 k-mesh): 12 s (bands at 50 k-points) and 18 s (bands at 133 k-points) on 4 vCPUs (AMD EPYC).", "r²SCAN single point with band energies (9 atoms, 7×7×7 k-mesh, bands at 320 k-points): 12 s on 16 vCPUs (AMD EPYC).", "BoltzTraP2, band interpolation and Boltzmann transport, 2 runs (9 atoms, 7 bands): 11 s (133 irreducible k-points) and 20 s (50 irreducible k-points) on 4 vCPUs.", "Together these used 7.3 vCPU-minutes."]}}